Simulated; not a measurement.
{"film": "amorphous In–Sn oxide (In:Sn = 9:1)", "defect": "an oxygen vacancy", "series": "Oxygen vacancies in amorphous In–Sn oxide (In:Sn = 9:1), from site to site", "method": "Plane-wave PAW DFT in our DFT code, at the one k-point (¼, ¼, ¼) and at the film's own fixed lattice. r²SCAN found the structures, with the middle of a smooth cutoff at 330 eV in the searches and then at 540 eV. HSE06, DD-PBE0 and HISS are single points at those structures, at 510 eV. DD-PBE0 has 1/ε∞ = 0.242 of exact exchange, by the film's calculated ε∞, and HISS is a double range-separated hybrid. An even number of electrons was relaxed without spin, and then tested for a lower magnetic state in r²SCAN, but in the hybrids only at saddles with a narrow gap. \"HSE06, relaxed\" is no single point, but has each structure converged again in HSE06. At each charge DFT relaxed starting structures about the site, and for a full shell that stayed there a learned potential proposed more. The lowest form at the site was taken, which needn't be the lowest in the cell. Where hops were searched, it then settled, step by step, into any lower minimum that it reaches with its electrons kept, either over less than 0.2 eV or, if that minimum is no hop away, by a way no higher than its lowest hop. Values are for the settled form unless they say otherwise. A vacancy lies at that O site of the perfect film which is left over when all O are matched to those by the least movement, so it can move while trapped electrons stay on some of the same metals. An ionised one often settles at another site, and its main level then includes that move. Annealing, which wasn't done, would let an ionised one find lower sites and the glass close up further about it, and so raise its levels. Where no other start held two electrons, some moved metals or an O by 1 to 3 Å to make room for them, and how fast such a form arises is unknown. A hop moves an O or H by over 1.5 Å to another site, or changes what an H is bonded to. It keeps any trapped electrons at every minimum and saddle on its way, and in r²SCAN has a barrier back of at least 0.15 eV. Its barrier is r²SCAN's highest saddle over the start, with no zero-point energy or correction for images. Where it has several, those within 0.1 eV of that one were tested too, and some lower ones, as where its prefactor is large. Its rate adds the waiting time over any of them that lengthens the wait by a quarter or more in some method. An untested one may still be the slowest. A rate is along that one way, and counts no time in any minimum but the start. A hop's end may fall further. A single hop may be undone, so these aren't the activation energies of diffusion. Climbing-image nudged elastic bands (NEBs) ran towards the likeliest neighbouring minima. A saddle was sought at each hump, and any that converged was relaxed down both sides, until saddles, or NEBs with no hump, joined the two ends, or a few rounds had run. The lowest hops found are given, with each sort of end in turn. Rates are from harmonic transition-state theory with quantum modes and no thermal expansion, times Skodje and Truhlar's tunnelling factor for a parabolic barrier. A prefactor is one saddle's rate divided by exp(−barrier/kT), so it includes the zero-point energy, which the barrier leaves out. Every method's rate has r²SCAN's prefactor, in which any other mode within 15 cm⁻¹ of zero counts as 15. The modes are the whole cell's, at the lower cutoff. Structures and charges are r²SCAN's. A metal counts as bonded to O and to H within 2.65 and 2.45 Å for In and 2.6 and 2.35 Å for Sn. A bond to O is broken or made if it passes that by 0.15 Å on both sides. Coordinates are in Å from the O, the vacant site, the H or the middle of two H.", "film's_making": "The film is modelled by 6 cubic and periodic cells of 153 atoms, with no surface and no hydrogen of their own. They're fully oxidised (In at +3, Sn at +4), so no cation dopes them, and they have no carriers. A learned potential cooled each from a melt, at 30 K/ps from 1,900 to 700 K, at no pressure. Its cations began mixed at random, and cells so small can't show whether they would separate. 6 more of this film's cells were dropped for beginning to crystallise. r²SCAN relaxed the cells to zero pressure, though a cube keeps a shear stress, mostly of 1 to 2 GPa, and aged them: it put a vacancy (neutral, and +2) or a proton at each O, or a hydride beside each metal atom, relaxed, undid that and relaxed again, and kept forms that were over 0.04 eV lower with no O–O or metal–metal bond. A wider search can still find lower ones. A sputtered or ALD film isn't made so, and its structure may differ.", "known_errors": "A random sample of defects was repeated, across some tens of amorphous oxides of In or Sn with various other cations. At the same structures, 55 r²SCAN barriers differed in VASP by 0.04 eV (root mean square; 5% of their mean). Against the RPA at the same structures, 227 barriers differed by 14% of their mean in r²SCAN, 8% in HSE06, 7% in DD-PBE0 and 18% in HISS (root mean squares). On average r²SCAN's were 7% lower, and HISS's 7% higher. The following tests are of the same methods in amorphous In–Ga–Zn oxides, and not in this film. At 34 sites r²SCAN's search was repeated with twice the effort and another seed. Of their 50 lowest barriers, 37 stayed within 0.05 eV. The rest moved by a median of 24%, and three several-fold, mostly as the defect began in another form. At the full cutoff and with opposite finite differences, 12 hops' r²SCAN prefactors moved by 0.08 of a decade (root mean square; 20%), but the harmonic approximation itself wasn't tested. Converged again in cells eight times as large, in r²SCAN at the lower cutoff, 61 barriers moved by 0.10 eV (root mean square; 12% of their mean), and most where the defect rearranges the film widely. Nine more had saddles whose filled level lay over r²SCAN's conduction edge or within 0.3 eV of it, and at least four of those ionised. Even with their electrons kept at the defect, the nine fell by 25% on average (17% in HSE06 at those structures), and two by over 75%. ", "lab_check": "Nothing that this method gives for defects in this film has been checked against measurements. Against six measured amorphous oxides with Sn or Mg, HSE06's gaps were on average 31% too narrow, and HISS's and DD-PBE0's 12 and 15% off (root mean squares). What follows is of the same method in oxides of In, Ga and Zn alone. We found no measured barrier or rate that is known to be this defect's, so these values are unchecked. Models of films' anneals and transistors' drift that were built on like calculations have missed their tests against measurements.", "cell": {"atoms": "In54 Sn6 O93", "side_Å": 12.66, "film's_density_g/cm³": 6.94}, "site": "cell 1, site 117 (In2Sn), an O that was chosen at random, apart from its cell's others", "charges": [{"charge": "+2", "start": {"vacant_O_site_in_the_perfect_film": {"its_metals_(and_how_many_O_each_has)": "Sn at 2.01 Å (5 O), In at 2.14 Å (6 O), In at 2.23 Å (6 O)", "Bader_charge_e": -1.3, "electron's_potential_energy_over_the_mean_at_O_eV": 0.55}}, "search": "12 relaxations at neighbouring places, 20 NEBs and 19 saddles", "hops": [{"hop": "the vacancy moves", "saddles_on_the_way": 2, "film's_change": {"furthest_move": "O by 1.83 Å", "move_over_0.5_Å": "5 O and 1 Sn", "bonds_broken": "4 In–O", "bonds_made": "6 In–O and 1 Sn–O"}, "saddle": {"its_unstable_mode_moves_most": "O", "moving_O's_metals": "In at 2.13 Å (6 O), In at 2.13 Å (5 O), Sn at 2.45 Å (5 O)", "atoms_within_3.5_Å_of_the_moving_O_xyz": "O 0.00 0.00 0.00; In 1.36 1.58 0.41; In -2.04 0.62 -0.16; Sn 0.41 -2.37 0.50; O 0.29 -2.21 -1.45; In 1.40 -0.48 -2.28; O 2.69 0.10 -0.59; O -2.24 -0.05 1.87; O 0.06 2.25 2.00; O -2.69 -1.31 -0.48; In -0.55 0.45 3.06; O 1.64 -2.05 2.01; O 0.78 2.87 -1.49", "imaginary_wavenumber_cm⁻¹": 110}, "end": {"metals_about_the_emptied_site": "In3"}, "end_over_the_start_eV": {"r²SCAN": 0.26, "HSE06": 0.09, "DD-PBE0": 0.11, "HISS": -0.05, "HSE06, relaxed": 0.06}, "barrier_eV": {"r²SCAN": 0.56, "HSE06": 0.47, "DD-PBE0": 0.48, "HISS": 0.46, "HSE06, relaxed": 0.51}, "barrier's_range_across_methods": {"eV": 0.11, "percent_of_their_mean": 21}, "zero-point_change_eV": 0.02, "rates": {"100 °C": {"prefactor_THz": 1.3, "log10_of_the_rate_per_second": {"r²SCAN": 4.5, "HSE06": 5.7, "DD-PBE0": 5.6, "HISS": 5.9, "HSE06, relaxed": 5.3}, "range_in_decades": 1.4}, "250 °C": {"prefactor_THz": 1.4, "log10_of_the_rate_per_second": {"r²SCAN": 6.7, "HSE06": 7.6, "DD-PBE0": 7.5, "HISS": 7.8, "HSE06, relaxed": 7.3}, "range_in_decades": 1.0}, "400 °C": {"prefactor_THz": 1.5, "log10_of_the_rate_per_second": {"r²SCAN": 8.0, "HSE06": 8.6, "DD-PBE0": 8.6, "HISS": 8.8, "HSE06, relaxed": 8.4}, "range_in_decades": 0.8}}}, {"hop": "the vacancy moves", "saddles_on_the_way": 2, "film's_change": {"furthest_move": "O by 2.24 Å", "move_over_0.5_Å": "2 O and 1 Sn", "bonds_broken": "3 In–O", "bonds_made": "2 In–O and 1 Sn–O"}, "saddle": {"its_unstable_mode_moves_most": "O", "moving_O's_metals": "In at 2.09 Å (6 O), In at 2.13 Å (6 O), In at 2.14 Å (6 O)", "atoms_within_3.5_Å_of_the_moving_O_xyz": "O 0.00 0.00 0.00; In 1.86 -0.95 -0.10; In -0.16 1.57 -1.43; In -1.68 0.39 1.26; O 1.44 0.11 -2.26; O 0.52 -2.60 0.43; O -1.41 2.38 0.19; O 1.73 -0.92 2.25; Sn -0.71 -2.78 -1.12; O -0.62 1.19 2.84; O -1.47 0.69 -2.81; O -1.84 -1.55 2.19; In 1.46 1.18 2.76; O -3.36 -0.16 0.03; O 1.38 3.00 -0.84", "imaginary_wavenumber_cm⁻¹": 97}, "end": {"metals_about_the_emptied_site": "In4"}, "end_over_the_start_eV": {"r²SCAN": 0.28, "HSE06": 0.31, "DD-PBE0": 0.3, "HISS": 0.37, "HSE06, relaxed": 0.35}, "barrier_eV": {"r²SCAN": 0.64, "HSE06": 0.67, "DD-PBE0": 0.66, "HISS": 0.73, "HSE06, relaxed": 0.7}, "barrier's_range_across_methods": {"eV": 0.09, "percent_of_their_mean": 13}, "zero-point_change_eV": -0.02, "rates": {"100 °C": {"prefactor_THz": 9.0, "log10_of_the_rate_per_second": {"r²SCAN": 4.3, "HSE06": 4.0, "DD-PBE0": 4.0, "HISS": 3.1, "HSE06, relaxed": 3.5}, "range_in_decades": 1.2}, "250 °C": {"prefactor_THz": 8.9, "log10_of_the_rate_per_second": {"r²SCAN": 6.8, "HSE06": 6.5, "DD-PBE0": 6.6, "HISS": 5.9, "HSE06, relaxed": 6.2}, "range_in_decades": 0.9}, "400 °C": {"prefactor_THz": 8.8, "log10_of_the_rate_per_second": {"r²SCAN": 8.2, "HSE06": 8.0, "DD-PBE0": 8.0, "HISS": 7.5, "HSE06, relaxed": 7.7}, "range_in_decades": 0.7}}}, {"hop": "the vacancy moves", "saddles_on_the_way": 1, "at_the_highest": "a rearrangement on the way", "film's_change": {"furthest_move": "O by 1.53 Å", "move_over_0.5_Å": "6 O and 1 In", "bonds_broken": "5 In–O", "bonds_made": "6 In–O and 1 Sn–O"}, "saddle": {"its_unstable_mode_moves_most": "O", "moving_O's_metals": "In at 2.22 Å (6 O), In at 2.26 Å (6 O), In at 2.30 Å (6 O)", "atoms_within_3.5_Å_of_the_moving_O_xyz": "O 0.00 0.00 0.00; In -0.94 0.10 -2.01; In 1.06 -0.46 1.94; In -0.96 2.00 0.62; Sn -1.42 -2.19 0.49; O -2.34 1.25 -0.77; O 0.28 1.46 2.36; O -2.07 -1.63 -1.26; O -0.49 -1.90 2.23; O 1.00 0.77 -2.83; O 2.51 -1.65 0.94; In 2.58 1.30 -1.54; O 0.57 -3.12 -1.04; In 2.46 -2.14 -1.16", "imaginary_wavenumber_cm⁻¹": 128}, "end": {"metals_about_the_emptied_site": "In3"}, "end_over_the_start_eV": {"r²SCAN": 0.42, "HSE06": 0.35, "DD-PBE0": 0.36, "HISS": 0.31}, "barrier_eV": {"r²SCAN": 0.65, "HSE06": 0.71, "DD-PBE0": 0.71, "HISS": 0.8, "HSE06, relaxed": 0.73}, "barrier's_range_across_methods": {"eV": 0.15, "percent_of_their_mean": 20}, "zero-point_change_eV": -0.01, "rates": {"100 °C": {"prefactor_THz": 3.1, "log10_of_the_rate_per_second": {"r²SCAN": 3.7, "HSE06": 3.0, "DD-PBE0": 2.9, "HISS": 1.7, "HSE06, relaxed": 2.7}, "range_in_decades": 2.0}, "250 °C": {"prefactor_THz": 2.9, "log10_of_the_rate_per_second": {"r²SCAN": 6.2, "HSE06": 5.7, "DD-PBE0": 5.7, "HISS": 4.8, "HSE06, relaxed": 5.5}, "range_in_decades": 1.4}, "400 °C": {"prefactor_THz": 2.8, "log10_of_the_rate_per_second": {"r²SCAN": 7.6, "HSE06": 7.2, "DD-PBE0": 7.2, "HISS": 6.5, "HSE06, relaxed": 7.0}, "range_in_decades": 1.1}}, "notes": ["At the end, relaxing in HSE06 led to another structure, with a move of 0.5 Å, so that has no value."]}]}], "note_on_the_runs": "A run of rough relaxations has up to four, with the time of all and the steps of the longest.", "run_times": ["rough r²SCAN relaxations of a search, in our DFT code, 3 runs (152 atoms): 355 to 874 s each on 4 vCPUs (AMD EPYC, Intel Xeon).", "rough r²SCAN bands, with their saddles and descents, in our DFT code, 20 runs (152 atoms): 166 to 1,778 s each on 4 vCPUs (AMD EPYC, Intel Xeon).", "r²SCAN saddle search and single point, in our DFT code, 3 runs (152 atoms): 162 to 981 s each on 8 vCPUs (AMD EPYC, Intel Xeon).", "single points in HSE06, DD-PBE0, HISS, with the search for lower states, in our DFT code, 6 runs (152 atoms): 34 to 52 s each on one H100.", "HSE06 saddle search and single point, in our DFT code, 3 runs (152 atoms): 29 to 42 s each on one H100.", "r²SCAN relaxation and single point, in our DFT code, 3 runs (152 atoms): 161 to 297 s each on 8 vCPUs (AMD EPYC, Intel Xeon).", "HSE06 relaxation and single point, in our DFT code, 3 runs (152 atoms): 23 to 38 s each on one H100.", "the whole cell's rough r²SCAN force constants, by finite differences, in our DFT code, 4 runs (152 atoms): 152 to 184 s each on one H100."]}